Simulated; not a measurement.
{"film": "amorphous In–Ti oxide (In:Ti = 5:1)", "defect": "an oxygen vacancy", "series": "Oxygen vacancies in amorphous In–Ti oxide (In:Ti = 5:1), from site to site", "method": "Plane-wave PAW DFT in our DFT code, at the one k-point (¼, ¼, ¼) and at the film's own fixed lattice. r²SCAN found the structures, with the middle of a smooth cutoff at 330 eV in the searches and then at 540 eV. HSE06, DD-PBE0 and HISS are single points at those structures, at 510 eV. DD-PBE0 has 1/ε∞ = 0.24 of exact exchange, by the film's calculated ε∞, and HISS is a double range-separated hybrid. An even number of electrons was relaxed without spin, and then tested for a lower magnetic state in r²SCAN, but in the hybrids' single points only at saddles with a narrow gap, and where Ti has about a fifth or more of r²SCAN's highest filled level. \"HSE06, relaxed\" is no single point, but has each structure converged again in HSE06. At each charge DFT relaxed starting structures about the site, and for a full shell that stayed there a learned potential proposed more. The lowest form at the site was taken, which needn't be the lowest in the cell. Where hops were searched, it then settled, step by step, into any lower minimum that it reaches with its electrons kept, either over less than 0.2 eV or, if that minimum is no hop away, by a way no higher than its lowest hop. Values are for the settled form unless they say otherwise. No search was made for single electrons on one or two Ti ions, which r²SCAN may not hold. A vacancy lies at that O site of the perfect film which is left over when all O are matched to those by the least movement, so it can move while trapped electrons stay on some of the same metals. An ionised one often settles at another site, and its main level then includes that move. Annealing, which wasn't done, would let an ionised one find lower sites and the glass close up further about it, and so raise its levels. Where no other start held two electrons, some moved metals or an O by 1 to 3 Å to make room for them, and how fast such a form arises is unknown. A hop moves an O or H by over 1.5 Å to another site, or changes what an H is bonded to. It keeps any trapped electrons at every minimum and saddle on its way, and in r²SCAN has a barrier back of at least 0.15 eV. Its barrier is r²SCAN's highest saddle over the start, with no zero-point energy or correction for images. Where it has several, those within 0.1 eV of that one were tested too, and some lower ones, as where its prefactor is large. Its rate adds the waiting time over any of them that lengthens the wait by a quarter or more in some method. An untested one may still be the slowest. A rate is along that one way, and counts no time in any minimum but the start. A hop's end may fall further. A single hop may be undone, so these aren't the activation energies of diffusion. Climbing-image nudged elastic bands (NEBs) ran towards the likeliest neighbouring minima. A saddle was sought at each hump, and any that converged was relaxed down both sides, until saddles, or NEBs with no hump, joined the two ends, or a few rounds had run. The lowest hops found are given, with each sort of end in turn. Rates are from harmonic transition-state theory with quantum modes and no thermal expansion, times Skodje and Truhlar's tunnelling factor for a parabolic barrier. A prefactor is one saddle's rate divided by exp(−barrier/kT), so it includes the zero-point energy, which the barrier leaves out. Every method's rate has r²SCAN's prefactor, in which any other mode within 15 cm⁻¹ of zero counts as 15. The modes are the whole cell's, at the lower cutoff. Structures and charges are r²SCAN's. A metal counts as bonded to O and to H within 2.65 and 2.45 Å for In and 2.55 and 2.3 Å for Ti. A bond to O is broken or made if it passes that by 0.15 Å on both sides. Coordinates are in Å from the O, the vacant site, the H or the middle of two H.", "film's_making": "The film is modelled by 6 cubic and periodic cells of 155 atoms, with no surface and no hydrogen of their own. They're fully oxidised (In at +3, Ti at +4), so no cation dopes them, and they have no carriers. A learned potential cooled each from a melt, at 30 K/ps from 1,900 to 700 K, at no pressure. Its cations began mixed at random, and cells so small can't show whether they would separate. 1 more of this film's cells was dropped for beginning to crystallise. r²SCAN relaxed the cells to zero pressure, though a cube keeps a shear stress, mostly of 1 to 2 GPa, and aged them: it put a vacancy (neutral, and +2) or a proton at each O, or a hydride beside each metal atom, relaxed, undid that and relaxed again, and kept forms that were over 0.04 eV lower with no O–O or metal–metal bond. A wider search can still find lower ones. A sputtered or ALD film isn't made so, and its structure may differ.", "known_errors": "A random sample of defects was repeated, across some tens of amorphous oxides of In or Sn with various other cations. At the same structures, 55 r²SCAN barriers differed in VASP by 0.04 eV (root mean square; 5% of their mean). Against the RPA at the same structures, 227 barriers differed by 14% of their mean in r²SCAN, 8% in HSE06, 7% in DD-PBE0 and 18% in HISS (root mean squares). On average r²SCAN's were 7% lower, and HISS's 7% higher. The following tests are of the same methods in amorphous In–Ga–Zn oxides, and not in this film. At 34 sites r²SCAN's search was repeated with twice the effort and another seed. Of their 50 lowest barriers, 37 stayed within 0.05 eV. The rest moved by a median of 24%, and three several-fold, mostly as the defect began in another form. At the full cutoff and with opposite finite differences, 12 hops' r²SCAN prefactors moved by 0.08 of a decade (root mean square; 20%), but the harmonic approximation itself wasn't tested. Converged again in cells eight times as large, in r²SCAN at the lower cutoff, 61 barriers moved by 0.10 eV (root mean square; 12% of their mean), and most where the defect rearranges the film widely. Nine more had saddles whose filled level lay over r²SCAN's conduction edge or within 0.3 eV of it, and at least four of those ionised. Even with their electrons kept at the defect, the nine fell by 25% on average (17% in HSE06 at those structures), and two by over 75%. ", "lab_check": "Nothing that this method gives for defects in this film has been checked against measurements. Against six measured amorphous oxides with Sn or Mg, HSE06's gaps were on average 31% too narrow, and HISS's and DD-PBE0's 12 and 15% off (root mean squares). What follows is of the same method in oxides of In, Ga and Zn alone. We found no measured barrier or rate that is known to be this defect's, so these values are unchecked. Models of films' anneals and transistors' drift that were built on like calculations have missed their tests against measurements.", "cell": {"atoms": "In50 Ti10 O95", "side_Å": 12.55, "film's_density_g/cm³": 6.37}, "site": "cell 3, site 128 (In3), an O that was chosen at random, apart from its cell's others", "charges": [{"charge": "+2", "start": {"vacant_O_site_in_the_perfect_film": {"its_metals_(and_how_many_O_each_has)": "In at 2.04 Å (5 O), In at 2.05 Å (5 O), In at 2.06 Å (6 O)", "Bader_charge_e": -1.25, "electron's_potential_energy_over_the_mean_at_O_eV": 0.29}}, "search": "12 relaxations at neighbouring places, 20 NEBs and 23 saddles", "hops": [{"hop": "the vacancy moves", "saddles_on_the_way": 2, "at_the_highest": "a rearrangement on the way", "film's_change": {"furthest_move": "O by 1.92 Å", "move_over_0.5_Å": "8 O and 2 In", "bonds_broken": "6 In–O", "bonds_made": "9 In–O"}, "saddle": {"its_unstable_mode_moves_most": "O", "moving_O's_metals": "Ti at 1.78 Å (6 O), In at 2.00 Å (4 O)", "atoms_within_3.5_Å_of_the_moving_O_xyz": "O 0.00 0.00 0.00; Ti -0.76 -1.46 -0.68; In 1.75 0.42 0.86; O -2.48 -0.71 -0.36; O 0.05 -0.92 -2.52; O 0.86 1.62 2.34; O -0.80 -2.84 0.74; O 1.27 -2.70 -0.81; O -1.63 2.74 -0.15; O 2.22 -1.30 1.94; O 2.98 1.30 -0.52; In -3.02 1.31 0.24; In 1.58 0.50 -2.90; In -0.28 2.97 -1.70; In -0.90 0.75 3.26", "imaginary_wavenumber_cm⁻¹": 64}, "end": {"metals_about_the_emptied_site": "In3"}, "end_over_the_start_eV": {"r²SCAN": 0.15, "HSE06": 0.22, "DD-PBE0": 0.21, "HISS": 0.28, "HSE06, relaxed": 0.19}, "barrier_eV": {"r²SCAN": 0.5, "HSE06": 0.47, "DD-PBE0": 0.46, "HISS": 0.48, "HSE06, relaxed": 0.45}, "barrier's_range_across_methods": {"eV": 0.05, "percent_of_their_mean": 10}, "zero-point_change_eV": -0.02, "other_saddles_that_slow_it": [{"over_r²SCAN's_highest_eV": {"r²SCAN": -0.14, "HSE06": -0.01, "DD-PBE0": -0.02, "HISS": 0.07}, "imaginary_wavenumber_cm⁻¹": 111, "zero-point_change_eV": -0.06, "prefactor_THz": {"100 °C": 370.0, "250 °C": 320.0, "400 °C": 310.0}}], "rates": {"100 °C": {"prefactor_THz": 76.0, "log10_of_the_rate_per_second": {"r²SCAN": 7.2, "HSE06": 7.5, "DD-PBE0": 7.6, "HISS": 6.9, "HSE06, relaxed": 7.8}, "range_in_decades": 0.9}, "250 °C": {"prefactor_THz": 81.0, "log10_of_the_rate_per_second": {"r²SCAN": 9.1, "HSE06": 9.3, "DD-PBE0": 9.4, "HISS": 8.9, "HSE06, relaxed": 9.5}, "range_in_decades": 0.6}, "400 °C": {"prefactor_THz": 83.0, "log10_of_the_rate_per_second": {"r²SCAN": 10.2, "HSE06": 10.3, "DD-PBE0": 10.4, "HISS": 10.0, "HSE06, relaxed": 10.5}, "range_in_decades": 0.5}}, "notes": ["Its rates count the other saddle given too, while the barrier and the prefactor beside them are those of r²SCAN's highest alone. A height over it is from single points at both saddles, as the search left them, with spin tested only at a narrow gap. Relaxed HSE06 takes HSE06's."]}, {"hop": "the vacancy moves", "saddles_on_the_way": 1, "film's_change": {"furthest_move": "O by 1.75 Å", "move_over_0.5_Å": "4 O", "bonds_broken": "1 In–O and 1 Ti–O", "bonds_made": "4 In–O"}, "saddle": {"its_unstable_mode_moves_most": "O", "moving_O's_metals": "In at 2.07 Å (4 O), In at 2.08 Å (6 O)", "atoms_within_3.5_Å_of_the_moving_O_xyz": "O 0.00 0.00 0.00; In -0.17 -1.81 -0.99; In 1.51 -0.30 1.40; Ti -1.17 1.41 1.97; O 0.59 1.54 2.14; In 1.83 1.43 -1.54; O 0.94 -1.16 -2.61; O 0.64 2.91 -0.57; O -2.21 -2.09 -0.62; O 2.88 1.19 0.45; O 2.72 -1.67 0.17; O 0.35 -1.68 2.74; O -2.08 2.40 0.66; O 0.34 -3.30 0.40; In -2.87 -1.39 1.43", "imaginary_wavenumber_cm⁻¹": 138}, "end": {"metals_about_the_emptied_site": "In2Ti"}, "end_over_the_start_eV": {"r²SCAN": 0.22, "HSE06": 0.27, "DD-PBE0": 0.27, "HISS": 0.28}, "barrier_eV": {"r²SCAN": 0.53, "HSE06": 0.62, "DD-PBE0": 0.61, "HISS": 0.69, "HSE06, relaxed": 0.6}, "barrier's_range_across_methods": {"eV": 0.16, "percent_of_their_mean": 27}, "zero-point_change_eV": -0.03, "rates": {"100 °C": {"prefactor_THz": 51.0, "log10_of_the_rate_per_second": {"r²SCAN": 6.6, "HSE06": 5.4, "DD-PBE0": 5.5, "HISS": 4.4, "HSE06, relaxed": 5.6}, "range_in_decades": 2.2}, "250 °C": {"prefactor_THz": 49.0, "log10_of_the_rate_per_second": {"r²SCAN": 8.6, "HSE06": 7.7, "DD-PBE0": 7.8, "HISS": 7.1, "HSE06, relaxed": 7.9}, "range_in_decades": 1.6}, "400 °C": {"prefactor_THz": 48.0, "log10_of_the_rate_per_second": {"r²SCAN": 9.7, "HSE06": 9.1, "DD-PBE0": 9.1, "HISS": 8.5, "HSE06, relaxed": 9.2}, "range_in_decades": 1.2}}, "notes": ["At the end, relaxing in HSE06 led to another structure, with a move of 0.7 Å, so that has no value."]}, {"hop": "the vacancy moves", "saddles_on_the_way": 1, "at_the_highest": "a rearrangement on the way", "film's_change": {"furthest_move": "O by 2.33 Å", "move_over_0.5_Å": "4 O, 2 In and 1 Ti", "bonds_broken": "6 In–O and 2 Ti–O", "bonds_made": "5 In–O"}, "saddle": {"its_unstable_mode_moves_most": "O", "moving_O's_metals": "In at 2.01 Å (5 O), In at 2.26 Å (7 O), In at 2.36 Å (6 O)", "atoms_within_3.5_Å_of_the_moving_O_xyz": "O 0.00 0.00 0.00; In 0.83 0.05 -1.83; In 0.64 -1.42 1.64; In 0.66 1.70 1.49; O 2.33 0.07 1.25; O -1.92 -1.52 1.06; O -0.35 0.15 2.65; In -1.17 -2.68 -0.55; Ti -2.09 0.01 2.26; O -0.01 -2.18 -2.21; O -1.06 2.86 1.05; O 1.78 -2.75 0.42; O -3.02 1.09 1.02; O -2.40 1.60 -1.77; O 2.63 -1.14 -1.92; Ti -2.37 2.54 -0.11; O 2.01 2.81 0.46", "imaginary_wavenumber_cm⁻¹": 47}, "end": {"metals_about_the_emptied_site": "In2Ti"}, "end_over_the_start_eV": {"r²SCAN": 0.53, "HSE06": 0.37, "DD-PBE0": 0.38, "HISS": 0.31, "HSE06, relaxed": 0.35}, "barrier_eV": {"r²SCAN": 1.23, "HSE06": 1.2, "DD-PBE0": 1.2, "HISS": 1.3}, "barrier's_range_across_methods": {"eV": 0.11, "percent_of_their_mean": 9}, "zero-point_change_eV": 0.0, "rates": {"100 °C": {"prefactor_THz": 12.0, "log10_of_the_rate_per_second": {"r²SCAN": -3.6, "HSE06": -3.1, "DD-PBE0": -3.1, "HISS": -4.5}, "range_in_decades": 1.4}, "250 °C": {"prefactor_THz": 13.0, "log10_of_the_rate_per_second": {"r²SCAN": 1.3, "HSE06": 1.6, "DD-PBE0": 1.6, "HISS": 0.5}, "range_in_decades": 1.0}, "400 °C": {"prefactor_THz": 14.0, "log10_of_the_rate_per_second": {"r²SCAN": 3.9, "HSE06": 4.2, "DD-PBE0": 4.2, "HISS": 3.4}, "range_in_decades": 0.8}}, "notes": ["At the saddle, a run in relaxed HSE06 failed."]}]}, {"charge": "0", "start": {"vacant_O_site_in_the_perfect_film": {"its_metals_(and_how_many_O_each_has)": "In at 2.04 Å (5 O), In at 2.05 Å (5 O), In at 2.06 Å (6 O)", "Bader_charge_e": -1.25, "electron's_potential_energy_over_the_mean_at_O_eV": 0.29}, "trapped_electrons": {"of_the_highest_filled_level": "In with 4 O has 19% (and gains 0.60 e), In with 5 O has 14% (and gains 0.44 e)", "closest_of_those_metals": "In–In at 2.75 Å, against 3.25 in the perfect film"}}, "search": "13 relaxations at neighbouring places, 19 NEBs and 20 saddles", "ionising": "It can give electrons to the conduction band. In r²SCAN the lowest such way found has its top 0.29 eV over the start. That is only an upper bound, and has no rate, since the band lies well over its true edge at this k-point.", "hops": "None with a converged saddle and its electrons trapped all the way was found within about 3.5 eV, which doesn't show that there is none.", "notes": ["The search went on past any minimum in which its electrons stayed on the same two metals, or in the same lone pair of a Sn, Sb or Ge, and counted that as its own site."]}], "note_on_the_runs": "A run of rough relaxations has up to four, with the time of all and the steps of the longest.", "run_times": ["rough r²SCAN relaxations of a search, in our DFT code, 7 runs (154 atoms): 56 to 1,327 s each on 4 vCPUs (AMD EPYC, Intel Xeon).", "rough r²SCAN bands, with their saddles and descents, in our DFT code, 39 runs (154 atoms): 148 to 8,005 s each on 4 vCPUs (AMD EPYC, Intel Xeon).", "r²SCAN saddle search and single point, in our DFT code, 3 runs (154 atoms): 381 to 784 s each on 8 vCPUs (Intel Xeon).", "single points in HSE06, DD-PBE0, HISS, with the search for lower states, in our DFT code, 3 runs (154 atoms): 945 to 1,206 s each on 16 vCPUs (AMD EPYC).", "HSE06 saddle search and single point, in our DFT code (154 atoms): 1,124 s on 16 vCPUs (AMD EPYC).", "r²SCAN relaxation and single point, in our DFT code, 4 runs (154 atoms): 319 to 685 s each on 8 vCPUs (Intel Xeon).", "single points in HSE06, DD-PBE0, HISS, with the search for lower states, in our DFT code, 3 runs (154 atoms): 44 to 59 s each on one H100.", "HSE06 relaxation and single point, in our DFT code (154 atoms): 27 s on one H100.", "the whole cell's rough r²SCAN force constants, by finite differences, in our DFT code, 5 runs (154 atoms): 136 to 166 s each on one H100.", "HSE06 saddle search and single point, in our DFT code (154 atoms): 32 s on one H100.", "HSE06 relaxation and single point, in our DFT code, 2 runs (154 atoms): 589 to 1,442 s each on 16 vCPUs (AMD EPYC, Intel Xeon).", "single points in r²SCAN, HSE06, DD-PBE0, HISS, with the search for lower states, in our DFT code, 2 runs (154 atoms): 43 to 51 s each on one H100."]}